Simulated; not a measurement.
{"formula": "La2Ni5Al5", "space_group": "Pm", "property": "orbital make-up of the electronic states", "method": {"name": "r²SCAN, with Löwdin's projections of the states", "program": "our DFT code", "known_error": "In our tests on 61 crystals, our DFT code and VASP agreed within 0.05 eV on a centre and 1 point on a share nine times in ten, but another choice of orbitals often changes a share by 10 to 60% of itself, and typically moves a centre by 0.1 eV, or by 0.3 for an early metal's d and 0.7 for a metal's p."}, "notes": ["Our DFT code projects the states on free atoms' orbitals, made orthogonal by Löwdin's method, and our own script averages over energy, so counts and shares are approximate.", "A shell's centre is the mean energy of the middle 80% of its filled states, over all its element's atoms, and its marks are the means around their 10% and 90% points. Its count includes its share of the bonds, so a formally empty shell has one too.", "Energies are from the Fermi level, and states are counted down to −12 eV, or −17 for La 5d and Al 3p. A shell may have gaps between its marks, so its centre is a mean and needn't be a level. Weight in a distant band can pull a mark far out, and the centre too.", "Densities of states are of both spins, and are converged to about 5%, except beside narrow peaks and in dips. Those at the Fermi level are averaged over about 0.1 eV, so beside a steep edge they take in its tail.", "The rest of the states lies in shells that aren't named, such as most elements' outer s, or in no orbital, as between the atoms. Most metals' empty p shells aren't projected on, so their neighbours' counts and shares take in part of that weight.", "The d shell of La is wide enough to take in part of the neighbours' states, so its weight in the filled states and at the Fermi level can be too high.", "The f shell of La is empty in the free atom, so its count is mixed in from other states, and its weight in the filled states and at the Fermi level depends much on the projection."], "structure": {"cell": {"a": 9.047, "b": 4.122, "c": 15.655, "beta": 89.95}, "sites": [["La", "1a", 0, 0, 0], ["La", "1a", -0.0012, 0, 0.3332], ["La", "1a", 0.4959, 0, 0.8323], ["La", "1a", 0.4988, 0, 0.5051], ["La", "1b", 0.4827, 0.5, 0.1675], ["La", "1b", 0.9916, 0.5, 0.6742], ["Ni", "1a", 0.1436, 0, 0.8172], ["Ni", "1a", 0.1996, 0, 0.1676], ["Ni", "1a", 0.6993, 0, 0.67], ["Ni", "1b", 0.2231, 0.5, 0.0735], ["Ni", "1b", 0.2246, 0.5, 0.2607], ["Ni", "1b", 0.2678, 0.5, 0.5818], ["Ni", "1b", 0.2708, 0.5, 0.7569], ["Ni", "1b", 0.4909, 0.5, 0.9869], ["Ni", "1b", 0.4949, 0.5, 0.3487], ["Ni", "1b", 0.7259, 0.5, 0.7614], ["Ni", "1b", 0.7276, 0.5, 0.5777], ["Ni", "1b", 0.7667, 0.5, 0.0794], ["Ni", "1b", 0.7668, 0.5, 0.2567], ["Ni", "1b", 0.992, 0.5, 0.8493], ["Ni", "1b", 0.9949, 0.5, 0.4905], ["Al", "1a", 0.1446, 0, 0.521], ["Al", "1a", 0.284, 0, 0.6743], ["Al", "1a", 0.3423, 0, 0.0236], ["Al", "1a", 0.3434, 0, 0.3122], ["Al", "1a", 0.6438, 0, 0.0188], ["Al", "1a", 0.6441, 0, 0.3172], ["Al", "1a", 0.793, 0, 0.1676], ["Al", "1a", 0.8452, 0, 0.5276], ["Al", "1a", 0.8518, 0, 0.8124], ["Al", "1b", 0.005, 0.5, 0.1675], ["Al", "1b", 0.2422, 0.5, 0.9116], ["Al", "1b", 0.2473, 0.5, 0.421], ["Al", "1b", 0.5061, 0.5, 0.6682], ["Al", "1b", 0.7445, 0.5, 0.9202], ["Al", "1b", 0.7482, 0.5, 0.4174]], "relaxed_in": "r²SCAN", "starting_structure": "a guess, made by putting other elements into another crystal's structure, and relaxing or resizing it with learned potentials"}, "values": {"filled_shells": {"La 5d": {"electrons_per_atom": 2.4, "centre_eV": -2.67, "lower_mark_eV": -6.2, "upper_mark_eV": -0.4}, "La 4f": {"electrons_per_atom": 0.2, "centre_eV": -1.89, "lower_mark_eV": -4.0, "upper_mark_eV": -0.3}, "Ni 3d": {"electrons_per_atom": 8.9, "centre_eV": -1.98, "lower_mark_eV": -3.2, "upper_mark_eV": -0.9}, "Al 3p": {"electrons_per_atom": 2.3, "centre_eV": -3.25, "lower_mark_eV": -7.7, "upper_mark_eV": -0.6}}, "states_at_the_fermi_level_per_eV_per_atom": 0.63, "mean_states_per_eV_per_atom_in_ranges_from_the_fermi_level": {"−1.5 to 0 eV": 0.93, "−0.3 to 0 eV": 0.65, "0 to 0.3 eV": 0.55, "0 to 1.5 eV": 0.48}, "shares_at_the_fermi_level_percent": {"Ni 3d": 39, "Al 3p": 26, "La 5d": 21, "La 4f": 2, "the rest": 12}, "states_at_the_fermi_level_per_eV_per_atom_of_its_element": {"La 5d": 0.81, "La 4f": 0.067, "Ni 3d": 0.59, "Al 3p": 0.39}}, "ground_state": {"method": "r²SCAN", "program": "our DFT code", "energy_above_hull_meV_per_atom": 46, "magnetic_order": "none"}, "notes_on_the_results": {"notes": ["Within 1.5 eV of the Fermi level the density of states, per eV and atom and averaged over about 0.1 eV, is highest (1.48) at the lower end of that range. Within 1.5 eV of the Fermi level it is lowest (0.35) at +0.45 eV."]}, "run_times": {"this_property": ["Our DFT code, r²SCAN single point with density of states (36 atoms, 108 k-points, 640-point k-mesh for the density of states): 26 min on 16 vCPUs (Intel Xeon)."]}}